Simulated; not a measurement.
{"material": "P6₃/mmc Sc₂O₂S(0001) on F-43m InP(100)", "family": "junctions of semiconductors and insulators", "design": {"substrate": "InP", "film": "Sc2O2S", "fit": 1}, "method": "One abrupt interface between two stoichiometric slabs in vacuum, at 0 K, with the film strained to the substrate. Indices are on the axes of each space group's standard setting. Each crystal was relaxed beforehand in r²SCAN+rVV10 in VASP. The learned potential PET-MAD ranked its faces and endings, and with D3 chose the arrangement, and but for magnetic metals and some other magnets set the film's thinning and inner displacements and each slab's far face, which DFT holds as they are. r²SCAN+rVV10 in our DFT code (PAW, 480 eV, dipole correction) relaxed up to 6 Å on each side of the interface, and the same atoms of each slab alone, for up to three pairs of endings. The values are those of the pair with the highest work of separation less the cost of its two cuts, which is the potential's less what the bare slabs gain in DFT. Band edges are those of the unstrained bulk crystals in HSE06, plus any spin–orbit shift from r²SCAN in VASP, lined up by the atoms' potentials in each slab's middle, and followed to the interface along any field there.", "check_against_measurements": {"summary": "The valence offsets were compared with published measurements on 103 pairs, whatever face was measured, and the conduction offsets on 40, many of them derived from measured gaps. They were 0.91 and 0.93 eV off (root mean square). Half of the valence offsets were within 0.38 eV, but 19 missed by over 1 eV, and the worst by 3.9 eV. Sorted afterwards, those with a face that is said to be made neutral by a partly filled plane, or with a warning of a field, did no better than predicting no change, and those with a gap of over 6 eV were about 1.2 eV off. The work and the dipole are unchecked. About a fifth of the library was added after this comparison: most of its magnets, ordered alloys and semimetals, every crystal of over 24 atoms, and those with Pr, Nd or a noble gas.", "properties": {"valence offset": {"bar": "missed, with a mean error in a change of 0.92 eV, against a bar of 0.35 and 1.76 for predicting no change", "least_change_taken_as_resolved": "0.95 eV"}, "conduction offset": {"bar": "missed, with a mean error in a change of 0.70 eV, against a bar of 0.35 and 1.42 for predicting no change", "least_change_taken_as_resolved": "0.95 eV"}}}, "known_limit": "Our DFT code often warns that a k-mesh, which is shifted off Γ, lacks the crystal's symmetry. For 107 bulk crystals with that warning, the HSE06 gaps were within 0.1 eV of VASP's. Its effect on the slabs is untested.", "warnings": ["Nothing tests how far the two crystals would react in time, or whether this interface could be grown. Other faces, endings or oxygen contents can give very different values."], "caution": "Some of these results are doubtful; see the notes after them.", "substrate": {"formula": "InP", "space_group": "F-43m", "lattice_lengths_A": [5.886, 5.886, 5.886], "face": "(100)", "cells_in_the_ending": 2, "outer_planes_before_relaxing": "In, P₂ at 1.5 Å, In₂ at 2.9 Å", "on_the_relaxed_bare_face": "each element's outermost atom lies at a depth of 0.0 Å for In and 0.3 Å for P", "hse06_gap_eV": 1.38, "r2scan_rvv10_gap_without_spin_orbit_coupling_eV": 1.06, "spin_orbit_coupling_included": true, "bare_ionisation_energy_eV": 5.14, "bare_electron_affinity_eV": 3.76}, "film": {"formula": "Sc2O2S", "space_group": "P6_3/mmc", "lattice_lengths_A": [3.527, 3.527, 12.538], "face": "(0001)", "cells_in_the_ending": 1, "outer_planes_before_relaxing": "O, Sc at 0.5 Å, S at 2.3 Å", "on_the_relaxed_bare_face": "each element's outermost atom lies at a depth of 0.0 Å for O, 0.6 Å for Sc and 2.4 Å for S", "note": "The lattice lengths are the unstrained crystal's, and the bare levels the strained film's.", "hse06_gap_eV": 3.24, "r2scan_rvv10_gap_without_spin_orbit_coupling_eV": 2.39, "spin_orbit_coupling_included": false, "bare_ionisation_energy_eV": 5.99, "bare_electron_affinity_eV": 2.74}, "fit": "10 cells of Sc₂O₂S(0001) on 6 of InP(100), with [1-100] along [001], in 103.9 Å² and 246 atoms; the film is strained by +0.1% and −3.7% in the plane and +1.4% along its normal", "values": {"valence_offset_eV": -1.41, "conduction_offset_eV": 0.45, "work_of_separation_J_per_m2": 0.44, "shortest_distance_across_A": 2.3, "interface_dipole_eV": -0.56, "alignment": "straddling (type I), with the lower conduction edge in InP and the higher valence edge in InP"}, "standard_errors": {}, "definitions": {"valence_offset_eV": "The film's valence edge less the substrate's.", "conduction_offset_eV": "The film's conduction edge less the substrate's.", "work_of_separation_J_per_m2": "The energy to part the interface into two relaxed slabs, with the film still strained.", "shortest_distance_across_A": "The shortest distance between an atom of the substrate and one of the film.", "interface_dipole_eV": "How far joining raises the film's levels against the substrate's, from where a common vacuum level puts them."}, "search": ["the learned potential PET-MAD, with D3's dispersion, relaxed 32 placings of 2 pairs of endings, and has a work of separation of 0.57 J/m² for this one", "InP(100) is made neutral by a partly filled outer plane, and ends, before relaxing and in 2 cells of its face, in In, P₂ at 1.5 Å, In₂ at 2.9 Å", "Sc₂O₂S ends, before relaxing and in one cell of its face, in O, Sc at 0.5 Å, S at 2.3 Å"], "other_endings": ["in the same DFT with InP ending in P, In₂ at 1.5 Å, P₂ at 2.9 Å, which ranks 0.46 J/m² behind: valence offset −1.12 eV, conduction offset +0.74 eV, dipole −1.13 eV and work of separation 0.32 J/m², with a bare ionisation energy of 6.00 eV for InP and O–P nearest across (its joined cell's furthest atom, of P, moved 1.07 Å; less sure, for states deep in a bare slab's gap and a rearranged bare slab)"], "bonding": "shortest distance across 2.30 Å (O–In, the film's atom first); contacts within 1.17 times their covalent radii and 0.7 Å of both atoms' shortest: O–In 1.9 per nm² at 2.30–2.36 Å, Sc–P 1.9 per nm² at 3.20–3.21 Å", "structure": {"cell_A": [[4.162, 4.162, 0.0], [-12.486, 12.486, 0.0], [0.0, 0.0, 56.0]], "symbols": "In P P In In P P In In P P In In P P In In P P In In P P In In P P In In P P In In P P In In P P In In P P In In P P In In P P In In P P In In P P In In P P In In P P In In P P In In P P In In P P In In P P In In P P In In P P In In P P In O Sc S Sc O O Sc S Sc O O Sc S Sc O O Sc S Sc O O Sc S Sc O O Sc S Sc O O Sc S Sc O O Sc S Sc O O Sc S Sc O O Sc S Sc O O Sc S Sc O O Sc S Sc O O Sc S Sc O O Sc S Sc O O Sc S Sc O O Sc S Sc O O Sc S Sc O O Sc S Sc O O Sc S Sc O O Sc S Sc O O Sc S Sc O O Sc S Sc O O Sc S Sc O O Sc S Sc O O Sc S Sc O O Sc S Sc O O Sc S Sc O O Sc S Sc O O Sc S Sc O O Sc S Sc O", "substrate_atoms": 96, "positions_from_the_learned_potential_A": [[-0.0, 0.0, 7.41], [0.0, 5.95, 7.62], [0.0, 2.39, 7.62], [-10.4, 14.57, 9.17], [2.08, 6.24, 9.17], [-2.09, 4.16, 10.66], [2.09, 4.16, 10.66], [-12.49, 12.49, 12.12], [0.0, 4.16, 12.12], [0.0, 6.24, 13.6], [0.0, 2.08, 13.6], [-10.41, 14.57, 15.07], [-2.08, 2.08, 15.07], [-2.08, 4.16, 16.54], [2.08, 4.16, 16.54], [-12.49, 12.49, 18.01], [0.0, 4.16, 18.01], [0.0, 6.24, 19.48], [0.0, 2.08, 19.48], [2.08, 2.08, 20.95], [-2.08, 2.08, 20.95], [-2.08, 4.16, 22.42], [2.08, 4.16, 22.42], [-12.49, 12.49, 23.9], [0.0, 4.16, 23.9], [0.04, 6.23, 25.33], [-0.01, 2.09, 25.36], [2.06, 2.11, 26.88], [-2.08, 2.09, 26.89], [-2.51, 4.23, 28.27], [2.24, 4.17, 28.45], [-0.17, 4.33, 28.9], [-4.16, 4.17, 7.41], [-4.16, 10.11, 7.62], [-4.16, 6.55, 7.62], [-2.08, 6.24, 9.17], [-2.08, 10.4, 9.17], [-6.25, 8.32, 10.66], [-2.07, 8.32, 10.66], [-4.16, 4.16, 12.12], [-4.16, 8.32, 12.12], [-4.16, 10.41, 13.6], [-4.16, 6.24, 13.6], [-2.08, 6.24, 15.07], [-2.08, 10.41, 15.07], [-6.24, 8.32, 16.54], [-2.08, 8.32, 16.54], [-4.16, 4.16, 18.01], [-4.16, 8.32, 18.01], [-4.16, 10.41, 19.48], [-4.16, 6.24, 19.48], [-2.08, 6.24, 20.95], [-2.08, 10.41, 20.95], [-6.24, 8.32, 22.42], [-2.08, 8.32, 22.42], [-4.16, 4.16, 23.9], [-4.16, 8.32, 23.9], [-4.16, 10.39, 25.34], [-4.18, 6.26, 25.32], [-2.06, 6.26, 26.75], [-2.09, 10.39, 26.84], [-6.42, 8.26, 28.42], [-1.67, 8.32, 28.31], [-4.02, 8.06, 28.83], [-8.33, 8.33, 7.41], [-8.32, 14.27, 7.62], [-8.32, 10.71, 7.62], [-6.24, 10.4, 9.17], [-6.25, 14.57, 9.17], [-10.41, 12.48, 10.66], [-6.24, 12.48, 10.66], [-8.32, 8.32, 12.12], [-8.32, 12.49, 12.12], [-8.32, 14.57, 13.6], [-8.32, 10.41, 13.6], [-6.24, 10.41, 15.07], [-6.24, 14.57, 15.07], [-10.41, 12.49, 16.54], [-6.24, 12.49, 16.54], [-8.32, 8.32, 18.01], [-8.32, 12.49, 18.01], [-8.32, 14.57, 19.48], [-8.32, 10.41, 19.48], [-6.24, 10.41, 20.95], [-6.24, 14.57, 20.95], [-10.41, 12.49, 22.42], [-6.24, 12.49, 22.42], [-8.32, 8.32, 23.9], [-8.32, 12.49, 23.9], [-8.35, 14.57, 25.36], [-8.31, 10.4, 25.36], [-6.22, 10.34, 26.87], [-6.26, 14.56, 26.85], [-10.69, 12.51, 28.37], [-5.94, 12.45, 28.32], [-8.31, 12.42, 28.82], [-5.11, 13.12, 48.59], [-7.05, 13.68, 47.99], [-6.49, 11.73, 46.19], [-7.04, 13.68, 44.39], [-5.12, 13.11, 43.85], [-7.02, 13.7, 42.2], [-5.1, 13.13, 41.66], [-6.47, 11.75, 39.85], [-5.09, 13.13, 38.05], [-7.02, 13.7, 37.5], [-5.12, 13.11, 35.86], [-7.04, 13.69, 35.34], [-6.5, 11.74, 33.55], [-7.01, 13.71, 31.82], [-5.09, 13.16, 31.24], [-7.61, 15.61, 48.59], [2.94, 3.69, 47.99], [-8.99, 14.23, 46.19], [2.95, 3.69, 44.39], [-7.62, 15.61, 43.85], [2.97, 3.71, 42.2], [-7.59, 15.63, 41.66], [-8.97, 14.25, 39.85], [-7.59, 15.63, 38.05], [2.97, 3.71, 37.5], [-7.61, 15.6, 35.85], [2.95, 3.69, 35.33], [-9.01, 14.21, 33.49], [2.92, 3.7, 31.6], [-7.65, 15.55, 31.16], [-8.44, 12.28, 48.59], [-10.37, 12.85, 47.99], [-9.82, 10.9, 46.19], [-10.37, 12.85, 44.39], [-8.45, 12.28, 43.85], [-10.35, 12.87, 42.2], [-8.42, 12.3, 41.66], [-9.8, 10.92, 39.85], [-8.42, 12.3, 38.05], [-10.35, 12.87, 37.5], [-8.44, 12.28, 35.86], [-10.37, 12.85, 35.33], [-9.82, 10.93, 33.52], [-10.44, 12.84, 31.63], [-8.4, 12.27, 31.05], [2.38, 5.63, 48.59], [0.45, 6.19, 47.99], [1.0, 4.24, 46.19], [0.45, 6.19, 44.39], [2.37, 5.62, 43.85], [0.47, 6.21, 42.2], [2.4, 5.64, 41.66], [1.02, 4.26, 39.85], [2.4, 5.64, 38.05], [0.47, 6.21, 37.5], [2.38, 5.63, 35.85], [0.46, 6.19, 35.35], [1.03, 4.25, 33.55], [0.51, 6.23, 31.83], [2.39, 5.69, 31.2], [1.54, 2.3, 48.59], [-0.39, 2.86, 47.99], [0.17, 0.91, 46.19], [-0.38, 2.86, 44.39], [1.54, 2.29, 43.85], [-0.36, 2.88, 42.2], [1.56, 2.31, 41.66], [0.19, 0.93, 39.85], [1.57, 2.31, 38.05], [-0.36, 2.88, 37.5], [1.54, 2.29, 35.85], [-0.37, 2.86, 35.36], [0.17, 0.87, 33.51], [-0.35, 2.81, 31.9], [1.49, 2.28, 31.14], [-0.12, 8.12, 48.59], [-2.05, 8.69, 47.99], [-1.5, 6.74, 46.19], [-2.05, 8.69, 44.39], [-0.12, 8.11, 43.85], [-2.02, 8.71, 42.2], [-0.1, 8.14, 41.66], [-1.48, 6.76, 39.85], [-0.1, 8.14, 38.05], [-2.02, 8.71, 37.5], [-0.13, 8.11, 35.83], [-2.05, 8.69, 35.32], [-1.54, 6.72, 33.44], [-2.04, 8.7, 31.65], [-0.09, 8.11, 31.19], [-0.95, 4.79, 48.59], [-2.88, 5.36, 47.99], [-2.33, 3.41, 46.19], [-2.88, 5.36, 44.39], [-0.96, 4.78, 43.85], [-2.86, 5.38, 42.2], [-0.93, 4.81, 41.66], [-2.31, 3.43, 39.85], [-0.93, 4.81, 38.05], [-2.86, 5.38, 37.5], [-0.95, 4.8, 35.85], [-2.88, 5.36, 35.33], [-2.31, 3.46, 33.53], [-2.9, 5.34, 31.62], [-0.76, 4.76, 31.04], [-2.62, 10.62, 48.59], [-4.55, 11.19, 47.99], [-4.0, 9.24, 46.19], [-4.54, 11.18, 44.39], [-2.62, 10.61, 43.85], [-4.52, 11.21, 42.2], [-2.6, 10.63, 41.66], [-3.98, 9.25, 39.85], [-2.6, 10.63, 38.05], [-4.52, 11.21, 37.5], [-2.61, 10.6, 35.84], [-4.54, 11.18, 35.35], [-3.99, 9.21, 33.5], [-4.58, 11.2, 31.75], [-2.67, 10.59, 31.15], [-3.45, 7.29, 48.59], [-5.38, 7.86, 47.99], [-4.83, 5.91, 46.19], [-5.38, 7.85, 44.39], [-3.45, 7.28, 43.85], [-5.35, 7.88, 42.2], [-3.43, 7.3, 41.66], [-4.81, 5.92, 39.85], [-3.43, 7.3, 38.05], [-5.35, 7.88, 37.5], [-3.45, 7.28, 35.84], [-5.37, 7.85, 35.33], [-4.82, 5.9, 33.46], [-5.49, 7.87, 31.76], [-3.58, 7.3, 30.96], [-5.95, 9.79, 48.59], [-7.88, 10.35, 47.99], [-7.33, 8.4, 46.19], [-7.87, 10.35, 44.39], [-5.95, 9.78, 43.85], [-7.85, 10.37, 42.2], [-5.93, 9.8, 41.66], [-7.31, 8.42, 39.85], [-5.93, 9.8, 38.05], [-7.85, 10.37, 37.5], [-5.95, 9.77, 35.86], [-7.87, 10.36, 35.36], [-7.33, 8.39, 33.55], [-7.86, 10.33, 31.82], [-5.96, 9.81, 31.2]], "relaxed_positions_A": [[-0.0, 0.0, 7.41], [0.0, 5.95, 7.62], [0.0, 2.39, 7.62], [-10.4, 14.57, 9.17], [2.08, 6.24, 9.17], [-2.09, 4.16, 10.66], [2.09, 4.16, 10.66], [-12.49, 12.49, 12.12], [0.0, 4.16, 12.12], [0.0, 6.24, 13.6], [0.0, 2.08, 13.6], [-10.41, 14.57, 15.07], [-2.08, 2.08, 15.07], [-2.08, 4.16, 16.54], [2.08, 4.16, 16.54], [-12.49, 12.49, 18.01], [0.0, 4.16, 18.01], [0.0, 6.24, 19.48], [0.0, 2.08, 19.48], [2.08, 2.08, 20.95], [-2.08, 2.08, 20.95], [-2.08, 4.16, 22.42], [2.08, 4.16, 22.42], [-12.49, 12.49, 23.9], [0.0, 4.16, 23.9], [0.04, 6.23, 25.35], [-0.01, 2.09, 25.38], [2.06, 2.11, 26.89], [-2.08, 2.08, 26.89], [-2.49, 4.22, 28.32], [2.26, 4.17, 28.48], [-0.14, 4.3, 28.86], [-4.16, 4.17, 7.41], [-4.16, 10.11, 7.62], [-4.16, 6.55, 7.62], [-2.08, 6.24, 9.17], [-2.08, 10.4, 9.17], [-6.25, 8.32, 10.66], [-2.07, 8.32, 10.66], [-4.16, 4.16, 12.12], [-4.16, 8.32, 12.12], [-4.16, 10.41, 13.6], [-4.16, 6.24, 13.6], [-2.08, 6.24, 15.07], [-2.08, 10.41, 15.07], [-6.24, 8.32, 16.54], [-2.08, 8.32, 16.54], [-4.16, 4.16, 18.01], [-4.16, 8.32, 18.01], [-4.16, 10.41, 19.48], [-4.16, 6.24, 19.48], [-2.08, 6.24, 20.95], [-2.08, 10.41, 20.95], [-6.24, 8.32, 22.42], [-2.08, 8.32, 22.42], [-4.16, 4.16, 23.9], [-4.16, 8.32, 23.9], [-4.15, 10.39, 25.36], [-4.17, 6.26, 25.34], [-2.06, 6.25, 26.78], [-2.08, 10.4, 26.84], [-6.45, 8.27, 28.43], [-1.69, 8.33, 28.35], [-4.05, 8.14, 28.76], [-8.33, 8.33, 7.41], [-8.32, 14.27, 7.62], [-8.32, 10.71, 7.62], [-6.24, 10.4, 9.17], [-6.25, 14.57, 9.17], [-10.41, 12.48, 10.66], [-6.24, 12.48, 10.66], [-8.32, 8.32, 12.12], [-8.32, 12.49, 12.12], [-8.32, 14.57, 13.6], [-8.32, 10.41, 13.6], [-6.24, 10.41, 15.07], [-6.24, 14.57, 15.07], [-10.41, 12.49, 16.54], [-6.24, 12.49, 16.54], [-8.32, 8.32, 18.01], [-8.32, 12.49, 18.01], [-8.32, 14.57, 19.48], [-8.32, 10.41, 19.48], [-6.24, 10.41, 20.95], [-6.24, 14.57, 20.95], [-10.41, 12.49, 22.42], [-6.24, 12.49, 22.42], [-8.32, 8.32, 23.9], [-8.32, 12.49, 23.9], [-8.35, 14.57, 25.38], [-8.32, 10.41, 25.37], [-6.22, 10.35, 26.86], [-6.25, 14.56, 26.85], [-10.68, 12.51, 28.41], [-5.93, 12.45, 28.34], [-8.3, 12.44, 28.78], [-5.12, 13.11, 48.61], [-7.05, 13.67, 48.01], [-6.5, 11.72, 46.21], [-7.05, 13.67, 44.4], [-5.13, 13.1, 43.87], [-7.03, 13.69, 42.22], [-5.1, 13.12, 41.68], [-6.48, 11.74, 39.87], [-5.1, 13.12, 38.07], [-7.02, 13.7, 37.52], [-5.12, 13.1, 35.88], [-7.05, 13.68, 35.34], [-6.5, 11.73, 33.57], [-7.02, 13.69, 31.82], [-5.09, 13.15, 31.28], [-7.62, 15.61, 48.61], [2.94, 3.69, 48.01], [-9.0, 14.22, 46.21], [2.94, 3.68, 44.4], [-7.62, 15.6, 43.87], [2.96, 3.71, 42.22], [-7.6, 15.62, 41.68], [-8.98, 14.24, 39.87], [-7.6, 15.62, 38.07], [2.96, 3.71, 37.52], [-7.62, 15.6, 35.88], [2.95, 3.68, 35.33], [-9.02, 14.21, 33.51], [2.91, 3.69, 31.58], [-7.66, 15.53, 31.17], [-8.45, 12.28, 48.61], [-10.38, 12.84, 48.01], [-9.83, 10.89, 46.21], [-10.38, 12.84, 44.4], [-8.45, 12.27, 43.87], [-10.36, 12.86, 42.22], [-8.43, 12.29, 41.68], [-9.81, 10.91, 39.87], [-8.43, 12.29, 38.07], [-10.35, 12.86, 37.52], [-8.45, 12.27, 35.89], [-10.37, 12.84, 35.33], [-9.83, 10.93, 33.54], [-10.44, 12.83, 31.59], [-8.41, 12.26, 31.07], [2.37, 5.62, 48.61], [0.44, 6.18, 48.01], [0.99, 4.23, 46.21], [0.44, 6.18, 44.4], [2.37, 5.61, 43.87], [0.47, 6.2, 42.22], [2.39, 5.63, 41.68], [1.01, 4.25, 39.87], [2.39, 5.63, 38.07], [0.47, 6.2, 37.52], [2.37, 5.62, 35.88], [0.45, 6.18, 35.35], [1.02, 4.24, 33.57], [0.5, 6.22, 31.84], [2.38, 5.69, 31.23], [1.54, 2.29, 48.61], [-0.39, 2.85, 48.01], [0.16, 0.9, 46.21], [-0.39, 2.85, 44.4], [1.53, 2.28, 43.87], [-0.37, 2.87, 42.22], [1.56, 2.3, 41.68], [0.18, 0.92, 39.87], [1.56, 2.3, 38.07], [-0.37, 2.87, 37.52], [1.54, 2.28, 35.88], [-0.38, 2.86, 35.36], [0.17, 0.87, 33.53], [-0.36, 2.81, 31.89], [1.48, 2.27, 31.16], [-0.13, 8.11, 48.61], [-2.06, 8.68, 48.01], [-1.51, 6.73, 46.21], [-2.05, 8.68, 44.4], [-0.13, 8.11, 43.87], [-2.03, 8.7, 42.22], [-0.11, 8.13, 41.68], [-1.49, 6.75, 39.87], [-0.11, 8.13, 38.07], [-2.03, 8.7, 37.52], [-0.13, 8.11, 35.86], [-2.06, 8.68, 35.31], [-1.54, 6.72, 33.47], [-2.05, 8.68, 31.64], [-0.09, 8.1, 31.21], [-0.96, 4.78, 48.61], [-2.89, 5.35, 48.01], [-2.34, 3.4, 46.21], [-2.89, 5.35, 44.4], [-0.96, 4.78, 43.87], [-2.86, 5.37, 42.22], [-0.94, 4.8, 41.68], [-2.32, 3.42, 39.87], [-0.94, 4.8, 38.07], [-2.86, 5.37, 37.52], [-0.96, 4.79, 35.88], [-2.89, 5.36, 35.33], [-2.32, 3.45, 33.56], [-2.89, 5.33, 31.61], [-0.78, 4.76, 31.08], [-2.62, 10.61, 48.61], [-4.55, 11.18, 48.01], [-4.0, 9.23, 46.21], [-4.55, 11.18, 44.4], [-2.63, 10.6, 43.87], [-4.53, 11.2, 42.22], [-2.6, 10.62, 41.68], [-3.98, 9.25, 39.87], [-2.6, 10.63, 38.07], [-4.53, 11.2, 37.52], [-2.62, 10.6, 35.87], [-4.55, 11.17, 35.35], [-4.0, 9.21, 33.52], [-4.57, 11.19, 31.76], [-2.68, 10.57, 31.17], [-3.46, 7.28, 48.61], [-5.39, 7.85, 48.01], [-4.84, 5.9, 46.21], [-5.38, 7.85, 44.4], [-3.46, 7.27, 43.87], [-5.36, 7.87, 42.22], [-3.44, 7.29, 41.68], [-4.82, 5.92, 39.87], [-3.44, 7.3, 38.07], [-5.36, 7.87, 37.52], [-3.45, 7.27, 35.87], [-5.38, 7.84, 35.33], [-4.83, 5.89, 33.49], [-5.48, 7.84, 31.74], [-3.57, 7.27, 31.0], [-5.95, 9.78, 48.61], [-7.88, 10.34, 48.01], [-7.33, 8.39, 46.21], [-7.88, 10.34, 44.4], [-5.96, 9.77, 43.87], [-7.86, 10.36, 42.22], [-5.93, 9.79, 41.68], [-7.31, 8.41, 39.87], [-5.93, 9.79, 38.07], [-7.86, 10.37, 37.52], [-5.95, 9.77, 35.88], [-7.88, 10.35, 35.36], [-7.33, 8.38, 33.57], [-7.86, 10.32, 31.83], [-5.96, 9.81, 31.23]], "largest_force_eV_per_A": 0.032}, "notes_on_the_results": {"warnings": ["InP's bare levels, and so the dipole, are those of its partly filled plane, and may be far from a real surface's. So may the line-up, where the crystals hardly bond."]}, "run_times": ["structure search with the learned potential PET-MAD and D3 (246 atoms): 450 s on 16 vCPUs (AMD EPYC).", "r²SCAN+rVV10 potentials and edges of a bulk crystal in our DFT code, 2 runs (2 to 10 atoms): 7 to 13 s each on 16 vCPUs (Intel Xeon).", "HSE06 band edges of a bulk crystal in our DFT code, 2 runs (2 to 10 atoms): 10 to 19 s each on 16 vCPUs (AMD EPYC, Intel Xeon).", "r²SCAN+rVV10 relaxation of a slab in our DFT code, 2 runs (246 atoms): 1,049 to 1,637 s each on 60 vCPUs (AMD EPYC).", "r²SCAN+rVV10 single point of a slab in our DFT code, 2 runs (246 atoms): 171 to 263 s each on 60 vCPUs (AMD EPYC).", "r²SCAN+rVV10 relaxation of a slab in our DFT code, 3 runs (96 to 150 atoms): 99 to 352 s each on 16 vCPUs (AMD EPYC, Intel Xeon).", "r²SCAN+rVV10 single point of a slab in our DFT code, 3 runs (96 to 150 atoms): 55 to 109 s each on 16 vCPUs (AMD EPYC)."]}